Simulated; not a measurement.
{"reaction": "RuHF4 + H2 → RuH2F3 + HF", "what": "Hydrogenolysis in the gas: one H of H2 takes the place of F on Ru, and that leaves with the other.", "about": "One reaction of two uncharged molecules in the gas. The first is a precursor for atomic layer or chemical vapour deposition, a fragment of one or the product of its earlier exchanges, and the other a co-reactant, etchant, by-product or radical that it may meet. Such reactions run where doses overlap, and are only analogues of those on a surface. The reaction was listed by rule, so the same pair may react faster in another way, and its molecules may never have been made. Each is taken as a monomer, though some, such as BH3 and many of Al's, dimerise. Formulas show which atoms are joined, and no multiple bonds.", "method": {"program": "PySCF 2.15.1, in Gaussian basis sets with density fitting. Elements beyond Kr have scalar-relativistic core potentials, and lighter ones no relativity.", "search": "The learned potential OrbMol-v2 searched each molecule's shapes, conformers and spins. It sought the path from random guesses with the bonds half made, and by drawing the free molecules together, and followed each saddle down on both sides. Isomers of one complex are taken to interconvert freely.", "structures": "The lowest few forms of each molecule and the lowest path's saddles were relaxed in ωB97X-D3(BJ), in def2-TZVP with def2-SVP on C and H. So were that path's intermediates, and the reactants' complex and the deepest one where the potential binds them by over 34 kJ/mol, in one whole spin. That functional also gave the harmonic vibrations (by finite differences), the dipoles, the Mayer bond orders and the Hirshfeld charges, whose free atoms are spherical, spin-restricted Hartree–Fock ones. A structure that is marked as repeated is ωB97X-V's instead, as are its vibrations.", "energies": "Single points on those structures in def2-TZVPD, with no counterpoise correction. ωB97M-V is the main method, and each molecule has the spin that is lowest in it. Open shells are unrestricted, and so is a singlet saddle, pair's complex or molecule with a partly filled d shell, where ωB97X-D3(BJ) finds that lower. Those states were tested for stability only in that functional, from which the others start. The d⁰ molecules of Cr, Ru and Os were tested too, unless a doubt says otherwise, but are taken as open shells only where all four functionals prefer that by 8 kJ/mol or more, since exact exchange favours it. Other singlet molecules are restricted and untested. r²SCAN has no exact exchange, and usually puts barriers too low. Spin–orbit coupling is left out, but for the levels of free O, OH and halogen atoms, which are from separate first-order PBE0 runs in our DFT code.", "CCSD(T)": "On restricted Hartree–Fock orbitals with a frozen core, in def2-TZVPP, plus MP2's change on going to def2-QZVPP. It isn't extrapolated to a complete basis. Transition metals' outer s and p shells, and the d shells of Ga to Br and In to I, are correlated in these valence bases with no counterpoise correction, which overbinds their saddles and complexes (by up to 26 kJ/mol, or 39%, in a few tests in MP2).", "thermal_terms": "Ideal gases at 1 bar, of rigid rotors with unscaled harmonic vibrations, each in one conformer. The entropy of modes under about 100 cm⁻¹ is damped by Grimme's formula. All the methods share these terms.", "rates": "Transition-state theory from the free reactants over each saddle, with Eckart's tunnelling. That is in series with their meeting, as hard spheres 5 Å across, and with the products' parting, by detailed balance with such a meeting (or for a single product, with its falling apart at kT/h). They're forward rates, in the limit of high pressure, with any complex in a steady state. An error of 10 kJ/mol changes one eightfold at 300 °C. The shared entropies' error can be tenfold too, and isn't in the spread."}, "known_errors": ["Against measurements on small molecules, ωB97M-V missed three of our five marks. Its reaction enthalpies are off by 7 kJ/mol on average (8%) in 27 cases with no transition metal, which passed, and by 20 (24%) in 14 with one, which missed. Its 16 rates of abstraction are off threefold on average, which passed. Its 12 other rates are off twentyfold, and their changes between like cases by 106%, which missed. The worst are its only two of transition metals: Ti(NMe2)4 with NH3 is ten million times too slow, for no known reason, and Fe(CO)4 with H2, which changes spin, 20,000 times too fast. Its 20 activation energies are off by 7 kJ/mol (42%), which missed. In that order CCSD(T), which lacks that Ti case, is off by 6%, 16%, elevenfold, eightfold and 21%. Four more cases have no calculated rate. Nearly all the rates are of silanes and germanes, and none is of Mo, W, Ru, Rh or Ir, nor of an exchange between centres, a silylation, an addition to an oxo or a transfer of O.", "In 47 random cases with a rate, most of them small, a separate search from other random starts gave one over ten times higher in 1 (2%), by 300,000 times, and over ten times lower in 2.", "DFT refines only the potential's lowest saddle for a stage, unless that fails. "], "caution": "Some of these results are doubtful; see the notes after them.", "molecules": {"RuHF4": {"spin": "quartet", "reacting_bonds": ["Ru–F 1.83 Å, order 0.88"], "charges_e": ["Ru +0.88"], "dipole_D": 0.58, "symmetry_number": 4}, "H2": {"spin": "singlet", "reacting_bonds": ["H–H 0.76 Å, order 1.00"], "dipole_D": 0.0, "symmetry_number": 2}, "RuH2F3": {"spin": "doublet", "reacting_bonds": ["Ru–H 1.53 Å, order 0.94"], "charges_e": ["Ru +0.71"], "dipole_D": 0.96, "symmetry_number": 1}, "HF": {"spin": "singlet", "reacting_bonds": ["H–F 0.93 Å, order 0.97"], "dipole_D": 1.9, "symmetry_number": 1}}, "reaction_enthalpy_at_298_K_kJ_mol": {"ωB97M-V": 74.4, "PW6B95-D3(BJ)": 82.0, "PBE0-D3(BJ)": 86.5, "r²SCAN-D4": 129.4, "CCSD(T)": 76.6, "range": "55.0 kJ/mol, 61% of their mean size", "signs": "agree"}, "of_which_zero_point_kJ_mol": 13.9, "reaction_entropy_at_298_K_J_mol_K": 32.1, "ωB97M-V_reaction_free_energy_at_1_bar_kJ_mol": {"100 °C": 62.5, "200 °C": 59.7, "300 °C": 57.1, "400 °C": 54.6}, "paths": [{"whole_spin": "doublet", "tries": 240, "path": "The lowest found. A lower one may exist.", "stages": [{"saddle_between": "the reactants' complex and the products' complex, by descents in DFT", "imaginary_mode_cm-1": "1412i", "enthalpy_over_the_free_reactants_at_298_K_kJ_mol": {"ωB97M-V": 182.7, "PW6B95-D3(BJ)": 181.1, "PBE0-D3(BJ)": 178.7, "r²SCAN-D4": 186.8, "range": "8.1 kJ/mol, 4% of their mean size", "signs": "agree"}, "of_which_zero_point_kJ_mol": 9.1, "entropy_at_298_K_J_mol_K": -105.3, "parting": ["Ru–F 2.02 Å, order 0.55", "H–H 0.91 Å, order 0.50"], "forming": ["Ru–H 1.83 Å, order 0.47", "H–F 1.35 Å, order 0.23"], "other_bonds_between_the_two": ["Ru–H 1.87 Å, order 0.23"], "charge_on_the_first_reactants_atoms_e": -0.12, "spin_on_them": 0.96, "structure_Å": "Ru 0.00 0.00 0.00; F 1.67 0.03 -0.70; F 0.35 1.63 0.78; F -1.89 0.18 0.70; F -0.32 -1.68 -0.78; H -0.81 0.33 -1.26; H -1.07 -0.67 1.38; H -0.27 -1.08 1.45"}]}, {"whole_spin": "quartet", "tries": 192, "path": "The lowest found. A lower one may exist.", "stages": [{"saddle_between": "the reactants' complex and an intermediate that of the reacting bonds has only the old Ru–F and the new H–F, by descents in DFT", "imaginary_mode_cm-1": "3056i", "enthalpy_over_the_free_reactants_at_298_K_kJ_mol": {"ωB97M-V": 168.3, "PW6B95-D3(BJ)": 149.3, "PBE0-D3(BJ)": 144.8, "r²SCAN-D4": 143.5, "CCSD(T)": 193.7, "range": "50.2 kJ/mol, 31% of their mean size", "signs": "agree"}, "of_which_zero_point_kJ_mol": -6.4, "entropy_at_298_K_J_mol_K": -92.3, "parting": ["Ru–F 2.05 Å, order 0.38", "H–H 0.99 Å, order 0.49"], "forming": ["Ru–H 3.63 Å, order 0.13", "H–F 1.12 Å, order 0.50"], "charge_on_the_first_reactants_atoms_e": -0.2, "spin_on_them": 2.44, "structure_Å": "Ru 0.00 0.00 0.00; F 1.15 1.39 -0.36; F -0.81 0.88 1.41; F -1.28 -1.32 -0.06; F 0.96 -1.03 -1.49; H 0.95 -0.75 0.94; H 0.43 -0.78 -3.52; H 0.69 -0.91 -2.58"}, {"repeated": "So it was repeated in ωB97X-V, which gave any structure and vibrations here.", "no_saddle_in_DFT": "The potential has one between an intermediate that of the reacting bonds has only the old Ru–F and the new H–F and the products' complex. DFT converged one from it, but its descents didn't reach those minima.", "electronic_energy_of_the_potentials_saddle_over_the_free_reactants_kJ_mol": {"ωB97M-V": 118.7, "PW6B95-D3(BJ)": 126.3, "PBE0-D3(BJ)": 127.8, "r²SCAN-D4": 168.0, "range": "49.3 kJ/mol, 36% of their mean size", "signs": "agree"}}]}], "rates": {"whole_spin": "quartet", "°C": [100, 200, 300, 400], "log10_rate_constant_cm3_per_molecule_and_s": {"ωB97M-V": [-30.3, -27.2, -24.8, -22.9], "PW6B95-D3(BJ)": [-28.7, -25.5, -23.2, -21.5], "PBE0-D3(BJ)": [-28.4, -25.2, -22.9, -21.2], "r²SCAN-D4": [-30.1, -26.1, -23.4, -21.5], "CCSD(T)": [-33.1, -29.7, -27.0, -24.8], "range": [4.7, 4.5, 4.1, 3.6]}, "ωB97M-V_log10_chance_per_collision": [-21.5, -18.4, -16.1, -14.2], "ωB97M-V_limited_at_300_°C_by": "a saddle", "ωB97M-V_tunnelling_factor_at_the_highest_saddle": [29000.0, 290.0, 30.0, 9.4]}, "doubts": ["Some of these results are doubtful; see the notes after them."], "notes_on_the_results": {"caution": ["No quartet minimum was found for RuH2F3. In ωB97X-D3(BJ) every such start rearranged, the best to a form at least 186 kJ/mol lower, in which a new F–H bond has formed and a ligand has left the Ru. So the values below are for a high-lying doublet, and not for what the pair would really form."], "doubts": ["In ωB97X-D3(BJ) RuH2F3 has a quartet form at least 186 kJ/mol lower, in which a new F–H bond has formed and a ligand has left the Ru, so it may not last.", "The doublet saddle mixes spins (⟨S²⟩ is 1.25 in ωB97M-V, for 0.75), so one determinant describes it poorly, and nothing was projected out.", "DFT didn't confirm the potential's lowest saddle for a stage of the quartet path, so the one given is from its next, which was up to 39 kJ/mol higher.", "A stage of the quartet path has no saddle in DFT, and its rate takes that stage to be no bottleneck.", "The rate is the quartet path's, which the products in their lowest spins can reach only by a change of spin. That crossing wasn't calculated, and can make it far slower, unless they can first form in that spin at little cost."]}, "run_times": ["search over shapes, conformers and spins, with the learned potential OrbMol-v2, 4 runs (2 to 6 atoms): 12 to 28 s each on 4 vCPUs (AMD EPYC, Intel Xeon).", "ωB97X-D3(BJ) relaxations and vibrations, and single points in four functionals, in PySCF, 2 runs (6 atoms): 1,166 to 3,064 s each on 16 vCPUs (AMD EPYC).", "ωB97X-D3(BJ) relaxations and vibrations, and single points in four functionals, in PySCF, 2 runs (2 atoms): 8 to 10 s each on 4 vCPUs (AMD EPYC).", "search for a reaction's path, with the learned potential OrbMol-v2, 4 runs (8 atoms): 129 to 328 s each on 16 vCPUs (AMD EPYC, Intel Xeon).", "ωB97X-D3(BJ) saddle search and vibrations, and single points in four functionals, in PySCF, 3 runs (8 atoms): 3,121 to 4,540 s each on 8 vCPUs (AMD EPYC, Intel Xeon).", "ωB97X-V saddle search and vibrations, and single points in four functionals, in PySCF (8 atoms): 2,483 s on 16 vCPUs (AMD EPYC).", "ωB97X-D3(BJ) relaxation of a complex, its vibrations, and single points in four functionals, in PySCF (8 atoms): 1,680 s on 8 vCPUs (Intel Xeon).", "ωB97X-V relaxation of a complex, its vibrations, and single points in four functionals, in PySCF (8 atoms): 1,351 s on 16 vCPUs (AMD EPYC).", "CCSD(T) in a triple-zeta basis, and MP2 in that and a quadruple-zeta one, in PySCF, 2 runs (6 to 8 atoms): 1,188 to 2,563 s each on 16 vCPUs (AMD EPYC, Intel Xeon).", "CCSD(T) in a triple-zeta basis, and MP2 in that and a quadruple-zeta one, in PySCF, 2 runs (2 atoms): 4 s each on 4 vCPUs (AMD EPYC).", "CCSD(T) in a triple-zeta basis, and MP2 in that and a quadruple-zeta one, in PySCF (6 atoms): 1,291 s on 8 vCPUs (AMD EPYC)."]}